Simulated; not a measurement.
{"formula": "Ag3BiO4", "space_group": "P-43n", "property": "Bader charges", "method": {"name": "r²SCAN, with Bader's analysis of the density", "program": "our DFT code", "known_error": "In our tests on over 100 crystals, our DFT code's and VASP's mean charges of an element differed by 0.01 e in the median, and by about 0.3 e at most, in perchlorates, where our DFT code's match a calculation with all the electrons."}, "notes": ["A Bader charge is not an oxidation state: in a salt it's usually smaller, and in an alloy it also counts how the atoms share the space.", "Our own script averages the atoms' charges, and gives any maximum of the density on a bond between two like atoms of a non-metal or metalloid to those atoms.", "Electrons between the atoms, as in an electride, count as an atom's unless the density has a maximum there.", "The values leave out spin–orbit coupling."], "values": {"mean_charges_e": {"Ag": 0.78, "Bi": 1.85, "O": -1.05}, "mean_basin_volumes_Å3": {"Ag": 16.5, "Bi": 18.0, "O": 11.9}}, "structure": {"cell": {"a": 6.133}, "sites": [["Ag", "6c", 0.25, 0.5, 0], ["Bi", "2a", 0, 0, 0], ["O", "8e", 0.2209, 0.2209, 0.2209]], "relaxed_in": "r²SCAN", "starting_structure": "a guess, made by putting other elements into another crystal's structure, and relaxing or resizing it with learned potentials"}, "ground_state": {"method": "r²SCAN", "program": "our DFT code", "energy_above_hull_meV_per_atom": 98, "magnetic_order": "none"}, "run_times": {"this_property": ["Our DFT code, r²SCAN single point with Bader charges (16 atoms, 500 k-points): 27 s on 4 vCPUs (AMD EPYC)."]}}